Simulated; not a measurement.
{"formula": "YNi4Pt", "space_group": "Cmmm", "property": "plasma frequency and Fermi velocity", "method": {"name": "r²SCAN", "program": "The DFT code and BoltzTraP2 26.3.1", "known_error": "In our tests on 28 metals, its plasma frequencies missed the measured ones by 13% in the median and were mostly too high, most of all in the magnets Fe and FeSn, at 1.7 and 2.6 times the measured."}, "notes": ["BoltzTraP2 interpolated the bands from 381 irreducible k-points. The sums over the Fermi surface are at 300 K, without spin–orbit coupling. The plasma frequency is Drude's, unscreened. All electrons are taken to have one mean free path λ, which isn't calculated. Correlations that make electrons heavier are left out.", "These are the figures of the magnetic order that is given, and can change much with that order.", "The remaining notes are on the crystal's structure and ground state.", "r²SCAN can give a metal moments that are too large, or that the real one lacks, and can choose the wrong order."], "values": {"plasma_frequency_eV": 4.33, "rms_fermi_velocity_1e5_m_per_s": 3.81, "resistivity_times_mean_free_path_1e-16_ohm_m2": 11.4, "lowest_plasma_frequency_eV": 4.16, "highest_plasma_frequency_eV": 4.63, "resistivity_times_mean_free_path_along_best_axis_1e-16_ohm_m2": 9.49, "resistivity_times_mean_free_path_along_worst_axis_1e-16_ohm_m2": 12.7, "spin_polarisation_of_current_percent": 8}, "structure": {"cell": {"a": 4.778, "b": 8.945, "c": 3.974}, "sites": [["Y", "2a", 0, 0, 0], ["Ni", "4f", 0.25, 0.25, 0.5], ["Ni", "4i", 0, 0.3172, 0], ["Pt", "2c", 0.5, 0, 0.5]], "relaxed_in": "r²SCAN", "starting_structure": "a guess, made by putting other elements into another crystal's structure, and relaxing or resizing it with learned potentials"}, "ground_state": {"method": "r²SCAN", "program": "dft", "energy_above_hull_meV_per_atom": 0, "magnetic_order": "ferromagnetic"}, "notes_on_the_results": {"notes": ["The plasma frequency is 4.63 eV along c, 4.18 along b and 4.16 along a, with a root mean square of 4.33.", "The resistivity times λ is 9.49 × 10⁻¹⁶ Ω m² along c, 12.6 along a and 12.7 along b, with a harmonic mean of 11.4.", "The mean plasma frequency is 3.18 eV for the majority spin and 2.94 eV for the minority spin, which add in squares. In these sums the two spins have 0.18 and 0.52 states per eV and atom, with root-mean-square velocities of 5.51 and 3.01 × 10⁵ m/s. With one relaxation time, the current's spin polarisation is 8%, in favour of the majority spin."]}, "run_times": {"this_property": ["r²SCAN single point with band energies, 2 runs (6 atoms, 1,008 k-points, spin-polarised): 17 s (bands at 150 k-points) and 22 s (bands at 381 k-points) on 16 vCPUs.", "BoltzTraP2, band interpolation and Boltzmann transport, 2 runs (6 atoms): 12 s (13 bands, 150 irreducible k-points) and 12 s (14 bands, 381 irreducible k-points) on 4 vCPUs (AMD EPYC).", "r²SCAN single point with band energies (6 atoms, 1,008 k-points, bands at 320 k-points, spin-polarised): 21 s on 16 vCPUs (AMD EPYC).", "Together these used 18 vCPU-minutes."]}}